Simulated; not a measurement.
{"formula": "KCrHfS4", "space_group": "Pm", "property": "magnetic ground state among collinear orders", "method": {"name": "r²SCAN", "program": "dft", "known_error": "On insulators without a U in our tests, it told rightly whether a magnet has a net moment or is an antiferromagnet in 124 of 135, missed measured ordered moments by 0.4 μB on average, and gave an order to 9 of 22 that really have none. Its competing phases and elements may have used any of our builds. Put on one zero, their energies agreed within 0.13 meV per atom in nine of ten, but about one magnetic run in fifty ended in another state."}, "notes": ["The moments are spins alone, and a site's is that within a sphere whose radius is about 0.4 of its atom's shortest bond.", "A label such as S3 counts that element's sites, in the structure's order.", "The values with spin–orbit coupling rest on a further run, with no atom moved and the spins started along c. All the others leave it out."], "caution": "Some of these results are doubtful; see the notes after them.", "structure": {"cell": {"a": 6.121, "b": 3.641, "c": 7.86, "beta": 104.92}, "sites": [["K", "1a", 0, 0, 0], ["Cr", "1a", 0.1436, 0, 0.5064], ["Hf", "1b", 0.644, 0.5, 0.5029], ["S", "1a", 0.5324, 0, 0.6909], ["S", "1a", 0.7568, 0, 0.3166], ["S", "1b", 0.0514, 0.5, 0.6842], ["S", "1b", 0.2362, 0.5, 0.3271]], "relaxed_in": "r²SCAN", "starting_structure": "a guess, made by putting other elements into another crystal's structure, and relaxing or resizing it with learned potentials"}, "values": {"magnetic_order": "antiferromagnetic", "kind_of_order_is_decided_in_this_method": true, "net_moment_μB_per_formula_unit": 0.0, "site_moments_μB": {"Cr": [2.77, -2.77], "S3": [0.04, -0.04], "S4": [0.04, -0.04]}, "with_spin_orbit": {"sizes_of_spin_moments_μB": {"Cr": 2.77}}, "without_it_on_the_same_k_points": {"sizes_of_spin_moments_μB": {"Cr": 2.77}}, "list_of_orders": [{"order": "the ground state's order (spins opposed in none of the Cr–Cr pairs at 3.64 Å, all at 6.12 Å and none at 7.86 Å)", "energy_meV_per_magnetic_atom": -9.6}, {"order": "spins opposed in none of the Cr–Cr pairs at 3.64 Å, all at 6.12 Å and all at 7.86 Å", "energy_meV_per_magnetic_atom": -9.6}, {"order": "parallel spins", "energy_meV_per_magnetic_atom": 0}, {"order": "spins opposed in none of the Cr–Cr pairs at 3.64 Å, none at 6.12 Å and all at 7.86 Å", "energy_meV_per_magnetic_atom": 0.0}, {"order": "spins opposed in all of the Cr–Cr pairs at 3.64 Å, none at 6.12 Å and none at 7.86 Å", "energy_meV_per_magnetic_atom": 13.5}]}, "ground_state": {"method": "r²SCAN", "program": "dft", "energy_above_hull_meV_per_atom": 0}, "notes_on_the_results": {"notes": ["By their coarse meshes of k-points, the list's energies can be several meV off.", "Spins are parallel out to 3.64 Å, and opposed in all of the Cr–Cr pairs at 6.12 Å and in all at 7.12 Å. The spins form alternating (100) layers, 5.9 Å apart.", "This is the lowest state found from 11 collinear starts. The list's distances and energies, per Cr, are from rougher runs with fewer k-points, on the structure relaxed from parallel spins. With the full k-points, and relaxed only where that promised a gain, this state lies 9.4 meV per Cr below parallel spins. Relaxing this order promised next to no gain, so its structure is the one to which the parallel start relaxed. The list leaves out further states, from +4.4 up.", "Without a U, the gap in r²SCAN of a compound with moments on an open d shell can be several times too narrow."]}}